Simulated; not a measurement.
{"material": "P4₂/nmc HfO₂(001) on P3₁21 Te(10-10)", "family": "junctions of semiconductors and insulators", "design": {"substrate": "Te", "film": "HfO2 P4_2/nmc", "fit": 1}, "method": "One abrupt interface between two stoichiometric slabs in vacuum, at 0 K, with the film strained to the substrate. Indices are on the axes of each space group's standard setting. Each crystal was relaxed beforehand in r²SCAN+rVV10 in VASP. The learned potential PET-MAD ranked its faces and endings, and with D3 chose the arrangement, and but for magnetic metals and some other magnets set the film's thinning and inner displacements and each slab's far face, which DFT holds as they are. r²SCAN+rVV10 in our DFT code (PAW, 480 eV, dipole correction) relaxed up to 6 Å on each side of the interface, and the same atoms of each slab alone, for up to three pairs of endings. The values are those of the pair with the highest work of separation less the cost of its two cuts, which is the potential's less what the bare slabs gain in DFT. Band edges are those of the unstrained bulk crystals in HSE06, plus any spin–orbit shift from r²SCAN in VASP, lined up by the atoms' potentials in each slab's middle, and followed to the interface along any field there.", "check_against_measurements": {"summary": "The valence offsets were compared with published measurements on 103 pairs, whatever face was measured, and the conduction offsets on 40, many of them derived from measured gaps. They were 0.91 and 0.93 eV off (root mean square). Half of the valence offsets were within 0.38 eV, but 19 missed by over 1 eV, and the worst by 3.9 eV. Sorted afterwards, those with a face that is said to be made neutral by a partly filled plane, or with a warning of a field, did no better than predicting no change, and those with a gap of over 6 eV were about 1.2 eV off. The work and the dipole are unchecked. About a fifth of the library was added after this comparison: most of its magnets, ordered alloys and semimetals, every crystal of over 24 atoms, and those with Pr, Nd or a noble gas.", "properties": {"valence offset": {"bar": "missed, with a mean error in a change of 0.92 eV, against a bar of 0.35 and 1.76 for predicting no change", "least_change_taken_as_resolved": "0.95 eV"}, "conduction offset": {"bar": "missed, with a mean error in a change of 0.70 eV, against a bar of 0.35 and 1.42 for predicting no change", "least_change_taken_as_resolved": "0.95 eV"}}}, "warnings": ["Nothing tests how far the two crystals would react in time, or whether this interface could be grown. Other faces, endings or oxygen contents can give very different values."], "caution": "Some of these results are doubtful; see the notes after them.", "substrate": {"formula": "Te", "space_group": "P3_121", "lattice_lengths_A": [4.467, 4.467, 5.95], "face": "(10-10)", "cells_in_the_ending": 1, "outer_planes_before_relaxing": "Te, Te at 1.0 Å, Te at 2.1 Å", "hse06_gap_eV": 0.41, "r2scan_rvv10_gap_without_spin_orbit_coupling_eV": 0.34, "spin_orbit_coupling_included": true, "bare_ionisation_energy_eV": 4.7, "bare_electron_affinity_eV": 4.29}, "film": {"formula": "HfO2", "space_group": "P4_2/nmc", "lattice_lengths_A": [3.564, 3.564, 5.152], "face": "(001)", "cells_in_the_ending": 1, "outer_planes_before_relaxing": "O, Hf at 1.0 Å, O at 2.1 Å, O at 2.6 Å", "on_the_relaxed_bare_face": "each element's outermost atom lies at a depth of 0.0 Å for O and 0.9 Å for Hf", "note": "The lattice lengths are the unstrained crystal's, and the bare levels the strained film's.", "hse06_gap_eV": 6.3, "r2scan_rvv10_gap_without_spin_orbit_coupling_eV": 5.16, "spin_orbit_coupling_included": true, "bare_ionisation_energy_eV": 8.76, "bare_electron_affinity_eV": 2.46}, "fit": "8 cells of HfO₂(001) on 4 of Te(10-10), with [010] along [1-21-3], in 106.3 Å² and 240 atoms; the film is strained by +4.9% and −0.3% in the plane and −0.7% along its normal", "values": {"valence_offset_eV": -3.63, "conduction_offset_eV": 2.26, "work_of_separation_J_per_m2": 0.32, "shortest_distance_across_A": 2.82, "interface_dipole_eV": 0.43, "alignment": "straddling (type I), with the lower conduction edge in Te and the higher valence edge in Te"}, "standard_errors": {}, "definitions": {"valence_offset_eV": "The film's valence edge less the substrate's.", "conduction_offset_eV": "The film's conduction edge less the substrate's.", "work_of_separation_J_per_m2": "The energy to part the interface into two relaxed slabs, with the film still strained.", "shortest_distance_across_A": "The shortest distance between an atom of the substrate and one of the film.", "interface_dipole_eV": "How far joining raises the film's levels against the substrate's, from where a common vacuum level puts them."}, "search": ["the learned potential PET-MAD, with D3's dispersion, relaxed 32 placings, and has a work of separation of 0.32 J/m² for this one", "Te ends, before relaxing and in one cell of its face, in Te, Te at 1.0 Å, Te at 2.1 Å", "HfO₂ ends, before relaxing and in one cell of its face, in O, Hf at 1.0 Å, O at 2.1 Å, O at 2.6 Å"], "other_endings": [], "bonding": "shortest distance across 2.82 Å (O–Te, the film's atom first); contacts within 1.17 times their covalent radii and 0.7 Å of both atoms' shortest: Hf–Te 2.8 per nm² at 3.33–3.48 Å", "structure": {"cell_A": [[4.467, 5.95, 0.0], [-13.4, 5.95, 0.0], [0.0, 0.0, 56.0]], "symbols": "Te Te Te Te Te Te Te Te Te Te Te Te Te Te Te Te Te Te Te Te Te Te Te Te Te Te Te Te Te Te Te Te Te Te Te Te Te Te Te Te Te Te Te Te Te Te Te Te Te Te Te Te Te Te Te Te Te Te Te Te Te Te Te Te Te Te Te Te Te Te Te Te O Hf O O Hf O O Hf O O Hf O O Hf O O Hf O O Hf O O Hf O O Hf O O Hf O O Hf O O Hf O O Hf O O Hf O O Hf O O Hf O O Hf O O Hf O O Hf O O Hf O O Hf O O Hf O O Hf O O Hf O O Hf O O Hf O O Hf O O Hf O O Hf O O Hf O O Hf O O Hf O O Hf O O Hf O O Hf O O Hf O O Hf O O Hf O O Hf O O Hf O O Hf O O Hf O O Hf O O Hf O O Hf O O Hf O O Hf O O Hf O O Hf O O Hf O O Hf O O Hf O O Hf O O Hf O O Hf O O Hf O", "substrate_atoms": 72, "positions_from_the_learned_potential_A": [[-6.18, 5.84, 7.39], [-7.86, 7.85, 8.3], [-6.12, 9.83, 9.41], [-8.36, 5.94, 11.31], [-5.65, 7.93, 12.32], [-8.34, 9.92, 13.35], [-6.11, 5.95, 15.16], [-7.88, 7.93, 16.19], [-6.11, 9.92, 17.22], [-8.34, 5.95, 19.03], [-5.65, 7.93, 20.06], [-8.34, 9.92, 21.08], [-6.11, 5.95, 22.9], [-7.88, 7.93, 23.93], [-6.12, 9.93, 24.95], [-8.41, 6.1, 26.84], [-5.69, 8.01, 27.92], [-8.28, 9.98, 28.91], [-1.72, 5.84, 7.39], [-3.4, 7.85, 8.3], [-6.12, 3.88, 9.41], [-3.89, 5.94, 11.31], [-1.18, 7.93, 12.32], [-8.34, 3.97, 13.35], [-1.64, 5.95, 15.16], [-3.42, 7.93, 16.19], [-6.11, 3.97, 17.22], [-3.87, 5.95, 19.03], [-1.18, 7.93, 20.06], [-8.34, 3.97, 21.08], [-1.64, 5.95, 22.9], [-3.42, 7.93, 23.93], [-6.14, 3.98, 24.95], [-4.01, 6.0, 26.79], [-1.37, 7.91, 27.82], [-8.26, 4.07, 28.75], [-10.65, 5.84, 7.39], [1.07, 1.9, 8.3], [2.82, 3.88, 9.41], [-12.83, 5.94, 11.31], [-10.12, 7.93, 12.32], [0.59, 3.97, 13.35], [-10.57, 5.95, 15.16], [1.05, 1.98, 16.19], [2.83, 3.97, 17.22], [-12.81, 5.95, 19.03], [-10.12, 7.93, 20.06], [0.59, 3.97, 21.08], [-10.57, 5.95, 22.9], [1.05, 1.98, 23.93], [2.82, 3.97, 24.95], [-12.85, 6.02, 26.94], [-10.16, 8.03, 28.0], [0.45, 3.91, 28.83], [2.75, 5.84, 7.39], [-3.4, 1.9, 8.3], [-1.65, 3.88, 9.41], [0.57, 5.94, 11.31], [-1.18, 1.98, 12.32], [-3.87, 3.97, 13.35], [2.83, 5.95, 15.16], [-3.42, 1.98, 16.19], [-1.64, 3.97, 17.22], [0.59, 5.95, 19.03], [-1.18, 1.98, 20.06], [-3.87, 3.97, 21.08], [2.83, 5.95, 22.9], [-3.42, 1.98, 23.93], [-1.66, 3.97, 24.95], [0.46, 5.94, 26.88], [-1.35, 1.97, 27.87], [-3.98, 3.92, 28.68], [2.32, 6.89, 48.61], [-0.98, 2.46, 47.78], [0.21, 1.08, 46.91], [1.94, 6.29, 45.92], [3.1, 4.88, 44.99], [-0.21, 0.42, 44.08], [1.73, 5.98, 43.42], [-1.65, 1.53, 42.46], [-0.25, 0.42, 41.43], [1.71, 6.0, 40.91], [3.1, 4.88, 39.87], [-0.25, 0.41, 38.88], [1.71, 5.99, 38.33], [-1.65, 1.53, 37.35], [-0.0, 0.73, 36.37], [2.11, 6.57, 35.51], [3.76, 5.77, 34.57], [0.28, 1.37, 33.69], [-2.29, 1.03, 32.85], [-1.2, 2.6, 32.1], [0.21, 1.53, 31.05], [0.08, 3.92, 48.61], [1.25, 5.44, 47.78], [2.44, 4.06, 46.91], [-0.29, 3.32, 45.92], [0.86, 1.9, 44.99], [2.02, 3.39, 44.08], [-0.51, 3.0, 43.42], [0.59, 4.51, 42.46], [1.99, 3.39, 41.43], [-0.52, 3.02, 40.91], [0.87, 1.9, 39.87], [1.99, 3.39, 38.88], [-0.53, 3.02, 38.33], [0.59, 4.51, 37.35], [2.24, 3.71, 36.38], [-0.11, 3.63, 35.52], [1.52, 2.82, 34.57], [2.59, 4.29, 33.71], [-0.01, 4.06, 32.9], [0.96, 5.61, 32.01], [2.4, 4.49, 31.09], [-4.94, 3.17, 48.61], [-3.77, 4.69, 47.78], [-2.58, 3.31, 46.91], [-5.32, 2.57, 45.92], [0.31, 7.11, 44.99], [-3.01, 2.65, 44.08], [-1.06, 8.21, 43.42], [-4.44, 3.76, 42.46], [-3.04, 2.65, 41.43], [-1.08, 8.23, 40.91], [0.31, 7.11, 39.87], [-3.04, 2.64, 38.88], [-1.08, 8.22, 38.33], [-4.44, 3.76, 37.35], [-2.8, 2.95, 36.39], [-5.13, 2.9, 35.5], [-3.51, 2.04, 34.59], [-2.4, 3.49, 33.76], [-5.05, 3.33, 32.84], [-4.07, 4.87, 31.95], [-2.54, 3.72, 31.16], [-2.71, 6.15, 48.61], [-1.54, 7.67, 47.78], [-0.35, 6.29, 46.91], [-3.09, 5.55, 45.92], [-1.93, 4.13, 44.99], [-0.77, 5.62, 44.08], [-3.3, 5.23, 43.42], [-2.2, 6.74, 42.46], [-0.8, 5.63, 41.43], [-3.32, 5.25, 40.91], [-1.92, 4.13, 39.87], [-0.8, 5.62, 38.88], [-3.32, 5.25, 38.33], [-2.2, 6.74, 37.35], [-0.56, 5.95, 36.36], [-2.93, 5.83, 35.51], [-1.28, 5.03, 34.58], [-0.3, 6.58, 33.68], [-2.85, 6.2, 32.85], [-1.77, 7.78, 32.1], [-0.36, 6.74, 31.05], [-7.73, 5.41, 48.61], [-6.56, 6.93, 47.78], [-5.37, 5.54, 46.91], [-8.11, 4.81, 45.92], [-6.95, 3.39, 44.99], [-5.8, 4.88, 44.08], [-8.32, 4.49, 43.42], [-7.23, 5.99, 42.46], [-5.83, 4.88, 41.43], [-8.34, 4.51, 40.91], [-6.95, 3.39, 39.87], [-5.83, 4.88, 38.88], [-8.34, 4.5, 38.33], [-7.23, 5.99, 37.35], [-5.59, 5.21, 36.36], [-7.94, 5.1, 35.49], [-6.3, 4.29, 34.56], [-5.32, 5.84, 33.66], [-7.88, 5.5, 32.81], [-6.8, 7.08, 32.07], [-5.43, 6.01, 31.05], [-5.5, 8.38, 48.61], [-8.8, 3.95, 47.78], [-3.14, 8.52, 46.91], [-5.88, 7.78, 45.92], [-4.72, 6.37, 44.99], [-3.56, 7.86, 44.08], [-6.09, 7.46, 43.42], [-5.0, 8.97, 42.46], [-3.6, 7.86, 41.43], [-6.11, 7.49, 40.91], [-4.72, 6.36, 39.87], [-3.6, 7.85, 38.88], [-6.11, 7.48, 38.33], [-5.0, 8.97, 37.35], [-3.36, 8.15, 36.39], [-5.7, 8.1, 35.49], [-4.06, 7.24, 34.58], [-2.96, 8.7, 33.76], [-5.62, 8.56, 32.83], [-9.1, 4.15, 31.94], [-3.17, 8.83, 31.15], [-10.52, 7.64, 48.61], [-9.36, 9.16, 47.78], [-8.16, 7.78, 46.91], [-10.9, 7.04, 45.92], [-9.74, 5.62, 44.99], [-8.59, 7.11, 44.08], [-11.11, 6.72, 43.42], [-10.02, 8.23, 42.46], [-8.62, 7.11, 41.43], [-11.13, 6.74, 40.91], [-9.74, 5.62, 39.87], [-8.62, 7.11, 38.88], [-11.13, 6.74, 38.33], [-10.02, 8.23, 37.35], [-8.39, 7.41, 36.38], [-10.73, 7.35, 35.49], [-9.09, 6.52, 34.57], [-8.03, 8.01, 33.72], [-10.65, 7.79, 32.83], [-9.62, 9.35, 32.01], [-8.18, 8.16, 31.1], [-8.29, 10.61, 48.61], [-11.59, 6.18, 47.78], [-10.4, 4.8, 46.91], [-8.67, 10.01, 45.92], [-7.51, 8.6, 44.99], [-6.36, 10.09, 44.08], [-8.88, 9.69, 43.42], [-7.79, 11.2, 42.46], [-6.39, 10.09, 41.43], [-8.9, 9.72, 40.91], [-7.51, 8.6, 39.87], [-6.39, 10.08, 38.88], [-8.9, 9.71, 38.33], [-7.79, 11.2, 37.35], [-6.13, 10.42, 36.37], [-8.48, 10.32, 35.5], [-6.84, 9.51, 34.56], [-10.3, 5.08, 33.66], [-8.42, 10.75, 32.85], [-11.86, 6.37, 32.03], [-10.51, 5.25, 31.04]], "relaxed_positions_A": [[-6.18, 5.84, 7.39], [-7.86, 7.85, 8.3], [-6.12, 9.83, 9.41], [-8.36, 5.94, 11.31], [-5.65, 7.93, 12.32], [-8.34, 9.92, 13.35], [-6.11, 5.95, 15.16], [-7.88, 7.93, 16.19], [-6.11, 9.92, 17.22], [-8.34, 5.95, 19.03], [-5.65, 7.93, 20.06], [-8.34, 9.92, 21.08], [-6.11, 5.95, 22.9], [-7.88, 7.93, 23.93], [-6.11, 9.95, 24.93], [-8.4, 6.1, 26.81], [-5.78, 8.0, 27.86], [-8.32, 9.98, 28.8], [-1.72, 5.84, 7.39], [-3.4, 7.85, 8.3], [-6.12, 3.88, 9.41], [-3.89, 5.94, 11.31], [-1.18, 7.93, 12.32], [-8.34, 3.97, 13.35], [-1.64, 5.95, 15.16], [-3.42, 7.93, 16.19], [-6.11, 3.97, 17.22], [-3.87, 5.95, 19.03], [-1.18, 7.93, 20.06], [-8.34, 3.97, 21.08], [-1.64, 5.95, 22.9], [-3.42, 7.93, 23.93], [-6.13, 3.99, 24.93], [-4.02, 5.98, 26.8], [-1.44, 7.85, 27.72], [-8.28, 4.04, 28.68], [-10.65, 5.84, 7.39], [1.07, 1.9, 8.3], [2.82, 3.88, 9.41], [-12.83, 5.94, 11.31], [-10.12, 7.93, 12.32], [0.59, 3.97, 13.35], [-10.57, 5.95, 15.16], [1.05, 1.98, 16.19], [2.83, 3.97, 17.22], [-12.81, 5.95, 19.03], [-10.12, 7.93, 20.06], [0.59, 3.97, 21.08], [-10.57, 5.95, 22.9], [1.05, 1.98, 23.93], [2.82, 3.99, 24.93], [-12.85, 6.02, 26.87], [-10.23, 8.02, 27.92], [0.39, 3.9, 28.77], [2.75, 5.84, 7.39], [-3.4, 1.9, 8.3], [-1.65, 3.88, 9.41], [0.57, 5.94, 11.31], [-1.18, 1.98, 12.32], [-3.87, 3.97, 13.35], [2.83, 5.95, 15.16], [-3.42, 1.98, 16.19], [-1.64, 3.97, 17.22], [0.59, 5.95, 19.03], [-1.18, 1.98, 20.06], [-3.87, 3.97, 21.08], [2.83, 5.95, 22.9], [-3.42, 1.98, 23.93], [-1.66, 3.98, 24.93], [0.47, 5.91, 26.84], [-1.43, 1.94, 27.81], [-4.06, 3.88, 28.64], [2.31, 6.88, 48.56], [-0.99, 2.45, 47.73], [0.21, 1.07, 46.86], [1.93, 6.28, 45.86], [3.09, 4.87, 44.93], [-0.22, 0.4, 44.03], [1.72, 5.96, 43.36], [-1.65, 1.52, 42.41], [-0.25, 0.41, 41.38], [1.7, 5.99, 40.85], [3.1, 4.86, 39.82], [-0.25, 0.4, 38.83], [1.7, 5.98, 38.28], [-1.65, 1.52, 37.29], [-0.01, 0.73, 36.33], [2.1, 6.57, 35.47], [3.75, 5.77, 34.53], [0.31, 1.35, 33.66], [-2.25, 1.01, 32.83], [-1.17, 2.58, 32.05], [0.24, 1.5, 31.04], [0.08, 3.91, 48.56], [1.25, 5.43, 47.73], [2.44, 4.04, 46.86], [-0.3, 3.31, 45.86], [0.86, 1.89, 44.93], [2.01, 3.38, 44.03], [-0.51, 2.99, 43.36], [0.58, 4.49, 42.41], [1.98, 3.38, 41.38], [-0.53, 3.01, 40.85], [0.86, 1.89, 39.82], [1.98, 3.38, 38.83], [-0.53, 3.0, 38.28], [0.58, 4.49, 37.29], [2.23, 3.7, 36.33], [-0.11, 3.63, 35.48], [1.52, 2.81, 34.53], [2.6, 4.28, 33.68], [0.02, 4.04, 32.87], [1.01, 5.58, 31.97], [2.44, 4.46, 31.07], [-4.95, 3.16, 48.56], [-3.78, 4.68, 47.73], [-2.59, 3.3, 46.86], [-5.32, 2.56, 45.86], [0.3, 7.1, 44.93], [-3.01, 2.64, 44.03], [-1.07, 8.19, 43.36], [-4.44, 3.75, 42.41], [-3.04, 2.64, 41.38], [-1.09, 8.22, 40.85], [0.3, 7.1, 39.82], [-3.04, 2.63, 38.83], [-1.09, 8.21, 38.28], [-4.44, 3.75, 37.29], [-2.8, 2.94, 36.34], [-5.13, 2.89, 35.47], [-3.5, 2.04, 34.54], [-2.39, 3.49, 33.73], [-5.02, 3.31, 32.83], [-4.03, 4.84, 31.93], [-2.52, 3.7, 31.14], [-2.71, 6.14, 48.56], [-1.54, 7.66, 47.73], [-0.35, 6.28, 46.86], [-3.09, 5.54, 45.86], [-1.93, 4.12, 44.93], [-0.78, 5.61, 44.03], [-3.3, 5.22, 43.36], [-2.21, 6.73, 42.41], [-0.81, 5.61, 41.38], [-3.32, 5.24, 40.85], [-1.93, 4.12, 39.82], [-0.81, 5.61, 38.83], [-3.32, 5.24, 38.28], [-2.21, 6.73, 37.29], [-0.56, 5.94, 36.32], [-2.93, 5.83, 35.48], [-1.28, 5.03, 34.53], [-0.28, 6.57, 33.65], [-2.81, 6.19, 32.84], [-1.72, 7.76, 32.06], [-0.31, 6.72, 31.04], [-7.74, 5.39, 48.56], [-6.57, 6.91, 47.73], [-5.38, 5.53, 46.86], [-8.12, 4.79, 45.86], [-6.96, 3.38, 44.93], [-5.8, 4.87, 44.03], [-8.33, 4.48, 43.36], [-7.23, 5.98, 42.41], [-5.83, 4.87, 41.38], [-8.35, 4.5, 40.85], [-6.95, 3.38, 39.82], [-5.83, 4.86, 38.83], [-8.35, 4.49, 38.28], [-7.23, 5.98, 37.29], [-5.59, 5.2, 36.32], [-7.94, 5.1, 35.46], [-6.3, 4.29, 34.52], [-5.3, 5.82, 33.63], [-7.85, 5.47, 32.79], [-6.77, 7.05, 32.02], [-5.38, 5.99, 31.03], [-5.5, 8.37, 48.56], [-8.8, 3.94, 47.73], [-3.14, 8.51, 46.86], [-5.88, 7.77, 45.86], [-4.72, 6.35, 44.93], [-3.57, 7.84, 44.03], [-6.09, 7.45, 43.36], [-5.0, 8.96, 42.41], [-3.6, 7.84, 41.38], [-6.11, 7.47, 40.85], [-4.72, 6.35, 39.82], [-3.6, 7.84, 38.83], [-6.11, 7.47, 38.28], [-5.0, 8.96, 37.29], [-3.36, 8.15, 36.34], [-5.7, 8.1, 35.46], [-4.06, 7.25, 34.54], [-2.94, 8.69, 33.73], [-5.59, 8.53, 32.82], [-9.06, 4.11, 31.91], [-3.13, 8.79, 31.14], [-10.53, 7.62, 48.56], [-9.36, 9.14, 47.73], [-8.17, 7.76, 46.86], [-10.91, 7.02, 45.86], [-9.75, 5.61, 44.93], [-8.59, 7.1, 44.03], [-11.12, 6.71, 43.36], [-10.03, 8.21, 42.41], [-8.63, 7.1, 41.38], [-11.14, 6.73, 40.85], [-9.75, 5.61, 39.82], [-8.63, 7.1, 38.83], [-11.14, 6.72, 38.28], [-10.03, 8.21, 37.29], [-8.39, 7.41, 36.33], [-10.73, 7.34, 35.46], [-9.1, 6.52, 34.52], [-8.02, 8.0, 33.69], [-10.62, 7.75, 32.82], [-9.58, 9.31, 31.98], [-8.16, 8.12, 31.08], [-8.3, 10.6, 48.56], [-11.59, 6.17, 47.73], [-10.4, 4.79, 46.86], [-8.67, 10.0, 45.86], [-7.52, 8.58, 44.93], [-6.36, 10.07, 44.03], [-8.89, 9.68, 43.36], [-7.79, 11.19, 42.41], [-6.39, 10.08, 41.38], [-8.9, 9.7, 40.85], [-7.51, 8.58, 39.82], [-6.39, 10.07, 38.83], [-8.91, 9.7, 38.28], [-7.79, 11.19, 37.29], [-6.14, 10.41, 36.32], [-8.49, 10.32, 35.47], [-6.85, 9.51, 34.52], [-10.29, 5.06, 33.64], [-8.39, 10.72, 32.84], [-11.82, 6.33, 32.0], [-10.48, 5.2, 31.03]], "largest_force_eV_per_A": 0.036}, "notes_on_the_results": {"warnings": ["The slab of HfO₂ carries a field, by which its levels are put 0.16 eV higher at the interface than in its middle. The values are less sure for that.", "The joined cell has rearranged, moving an atom of O in HfO₂ by 1.2 Å, and another search could end elsewhere.", "Alone, the slab of HfO₂ has rearranged, moving an atom of O by 1.2 Å, much as in the joined cell. Its bare levels are that slab's, and the work is measured against it.", "In the joined cell, through much of the slab of HfO₂, some distances between neighbours have changed by about 0.6 Å beyond any strain, so it may no longer have the structure that is named."]}, "run_times": ["structure search with the learned potential PET-MAD and D3 (240 atoms): 560 s on 16 vCPUs (AMD EPYC).", "r²SCAN+rVV10 potentials and edges of a bulk crystal in our DFT code, 2 runs (3 to 6 atoms): 4 s each on 16 vCPUs (AMD EPYC).", "HSE06 band edges of a bulk crystal in our DFT code, 2 runs (3 to 6 atoms): 7 s each on 16 vCPUs (AMD EPYC).", "r²SCAN+rVV10 relaxation of a slab in our DFT code, 3 runs (72 to 240 atoms): 98 to 2,156 s each on 16 vCPUs (AMD EPYC, Intel Xeon).", "r²SCAN+rVV10 single point of a slab in our DFT code, 3 runs (72 to 240 atoms): 83 to 1,049 s each on 16 vCPUs (AMD EPYC)."]}